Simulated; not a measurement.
{"material": "Fm-3m AgCl(100) on I4₁/amd TiO₂(112)", "family": "junctions of semiconductors and insulators", "design": {"substrate": "TiO2 I4_1/amd", "film": "AgCl", "fit": 1}, "method": "One abrupt interface between two stoichiometric slabs in vacuum, at 0 K, with the film strained to the substrate. Indices are on the axes of each space group's standard setting. Each crystal was relaxed beforehand in r²SCAN+rVV10 in VASP. The learned potential PET-MAD ranked its faces and endings, and with D3 chose the arrangement, and but for magnetic metals and some other magnets set the film's thinning and inner displacements and each slab's far face, which DFT holds as they are. r²SCAN+rVV10 in our DFT code (PAW, 480 eV, dipole correction) relaxed up to 6 Å on each side of the interface, and the same atoms of each slab alone, for up to three pairs of endings. The values are those of the pair with the highest work of separation less the cost of its two cuts, which is the potential's less what the bare slabs gain in DFT. Band edges are those of the unstrained bulk crystals in HSE06, plus any spin–orbit shift from r²SCAN in VASP, lined up by the atoms' potentials in each slab's middle, and followed to the interface along any field there.", "check_against_measurements": {"summary": "The valence offsets were compared with published measurements on 103 pairs, whatever face was measured, and the conduction offsets on 40, many of them derived from measured gaps. They were 0.91 and 0.93 eV off (root mean square). Half of the valence offsets were within 0.38 eV, but 19 missed by over 1 eV, and the worst by 3.9 eV. Sorted afterwards, those with a face that is said to be made neutral by a partly filled plane, or with a warning of a field, did no better than predicting no change, and those with a gap of over 6 eV were about 1.2 eV off. The work and the dipole are unchecked. About a fifth of the library was added after this comparison: most of its magnets, ordered alloys and semimetals, every crystal of over 24 atoms, and those with Pr, Nd or a noble gas.", "properties": {"valence offset": {"bar": "missed, with a mean error in a change of 0.92 eV, against a bar of 0.35 and 1.76 for predicting no change", "least_change_taken_as_resolved": "0.95 eV"}, "conduction offset": {"bar": "missed, with a mean error in a change of 0.70 eV, against a bar of 0.35 and 1.42 for predicting no change", "least_change_taken_as_resolved": "0.95 eV"}}}, "known_limit": "Our DFT code often warns that a k-mesh, which is shifted off Γ, lacks the crystal's symmetry. For 107 bulk crystals with that warning, the HSE06 gaps were within 0.1 eV of VASP's. Its effect on the slabs is untested.", "warnings": ["Nothing tests how far the two crystals would react in time, or whether this interface could be grown. Other faces, endings or oxygen contents can give very different values."], "substrate": {"formula": "TiO2", "space_group": "I4_1/amd", "lattice_lengths_A": [3.785, 3.785, 9.516], "face": "(112)", "cells_in_the_ending": 1, "outer_planes_before_relaxing": "O₂, Ti₂ at 1.0 Å, O₂ at 1.9 Å, O₂ at 2.3 Å", "on_the_relaxed_bare_face": "each element's outermost atom lies at a depth of 0.0 Å for O and 1.0 Å for Ti", "hse06_gap_eV": 3.59, "r2scan_rvv10_gap_without_spin_orbit_coupling_eV": 2.48, "spin_orbit_coupling_included": false, "bare_ionisation_energy_eV": 8.77, "bare_electron_affinity_eV": 5.18}, "film": {"formula": "AgCl", "space_group": "Fm-3m", "lattice_lengths_A": [5.502, 5.502, 5.502], "face": "(100)", "cells_in_the_ending": 1, "outer_planes_before_relaxing": "AgCl, AgCl at 2.8 Å", "on_the_relaxed_bare_face": "each element's outermost atom lies at a depth of 0.0 Å for Cl and 0.4 Å for Ag", "note": "The lattice lengths are the unstrained crystal's, and the bare levels the strained film's.", "hse06_gap_eV": 2.36, "r2scan_rvv10_gap_without_spin_orbit_coupling_eV": 1.42, "spin_orbit_coupling_included": true, "bare_ionisation_energy_eV": 6.37, "bare_electron_affinity_eV": 4.01}, "fit": "2 cells of AgCl(100) on 1 of TiO₂(112), with [010] along [1-10], in 29.2 Å² and 80 atoms; the film is strained by −0.8% and −2.7% in the plane and +1.9% along its normal", "values": {"valence_offset_eV": 2.26, "conduction_offset_eV": 1.02, "work_of_separation_J_per_m2": 0.55, "shortest_distance_across_A": 2.42, "interface_dipole_eV": -0.14, "alignment": "staggered (type II), with the lower conduction edge in TiO₂ and the higher valence edge in AgCl"}, "standard_errors": {}, "definitions": {"valence_offset_eV": "The film's valence edge less the substrate's.", "conduction_offset_eV": "The film's conduction edge less the substrate's.", "work_of_separation_J_per_m2": "The energy to part the interface into two relaxed slabs, with the film still strained.", "shortest_distance_across_A": "The shortest distance between an atom of the substrate and one of the film.", "interface_dipole_eV": "How far joining raises the film's levels against the substrate's, from where a common vacuum level puts them."}, "search": ["the learned potential PET-MAD, with D3's dispersion, relaxed 32 placings, and has a work of separation of 0.59 J/m² for this one", "TiO₂ ends, before relaxing and in one cell of its face, in O₂, Ti₂ at 1.0 Å, O₂ at 1.9 Å, O₂ at 2.3 Å", "AgCl ends, before relaxing and in one cell of its face, in AgCl, AgCl at 2.8 Å"], "other_endings": [], "bonding": "shortest distance across 2.42 Å (Ag–O, the film's atom first); contacts within 1.17 times their covalent radii and 0.7 Å of both atoms' shortest: Ag–O 6.8 per nm² at 2.42 Å", "structure": {"cell_A": [[5.353, 0.0, 0.0], [0.0, 5.459, 0.0], [0.0, 0.0, 53.76]], "symbols": "O O Ti Ti O O O O Ti Ti O O O O Ti Ti O O O O Ti Ti O O O O Ti Ti O O O O Ti Ti O O O O Ti Ti O O O O Ti Ti O O Ag Cl Ag Cl Ag Cl Ag Cl Ag Cl Ag Cl Ag Cl Ag Cl Ag Cl Ag Cl Ag Cl Ag Cl Ag Cl Ag Cl Ag Cl Ag Cl", "substrate_atoms": 48, "positions_from_the_learned_potential_A": [[4.09, 4.95, 6.78], [5.28, 2.22, 6.78], [4.23, 1.0, 7.77], [5.14, 3.73, 7.77], [0.07, 0.15, 8.76], [3.95, 2.88, 8.76], [1.33, 3.52, 9.02], [2.68, 0.79, 9.02], [1.42, 5.18, 10.05], [2.59, 2.45, 10.05], [2.69, 4.19, 11.02], [1.33, 1.46, 11.02], [3.99, 2.12, 11.4], [0.02, 4.85, 11.4], [4.01, 3.83, 12.36], [5.35, 1.1, 12.36], [5.35, 2.83, 13.33], [4.01, 0.1, 13.33], [1.34, 0.79, 13.72], [2.68, 3.52, 13.72], [1.34, 2.52, 14.69], [2.68, 5.25, 14.69], [2.68, 1.52, 15.67], [1.34, 4.25, 15.67], [4.01, 4.94, 16.05], [5.35, 2.21, 16.05], [4.01, 1.21, 17.03], [5.35, 3.94, 17.03], [5.35, 0.21, 18.0], [4.01, 2.94, 18.0], [1.34, 3.62, 18.39], [2.68, 0.9, 18.39], [1.34, 5.35, 19.36], [2.68, 2.62, 19.36], [2.71, 4.34, 20.33], [1.3, 1.61, 20.34], [3.99, 2.25, 20.73], [0.02, 4.98, 20.73], [4.08, 4.01, 21.68], [5.29, 1.28, 21.67], [5.32, 2.93, 22.74], [4.04, 0.2, 22.73], [1.31, 0.88, 22.96], [2.69, 3.61, 22.95], [1.52, 2.75, 23.95], [2.5, 0.02, 23.95], [2.65, 1.56, 24.92], [1.37, 4.29, 24.93], [3.33, 4.7, 46.72], [3.33, 1.98, 46.98], [3.34, 1.93, 44.16], [3.34, 4.67, 44.0], [3.32, 4.66, 41.25], [3.32, 1.93, 41.25], [3.32, 1.93, 38.44], [3.32, 4.66, 38.44], [3.32, 4.66, 35.64], [3.32, 1.93, 35.64], [3.32, 1.93, 32.83], [3.32, 4.66, 32.83], [3.37, 4.67, 29.96], [3.28, 1.94, 30.08], [3.23, 2.01, 27.2], [3.46, 4.7, 27.22], [0.65, 1.97, 46.72], [0.66, 4.71, 46.98], [0.66, 4.66, 44.16], [0.66, 1.94, 44.0], [0.64, 1.93, 41.25], [0.64, 4.66, 41.25], [0.64, 4.66, 38.44], [0.64, 1.93, 38.44], [0.64, 1.93, 35.64], [0.64, 4.66, 35.64], [0.64, 4.66, 32.83], [0.64, 1.93, 32.83], [0.6, 1.94, 29.93], [0.69, 4.67, 30.07], [0.76, 4.73, 27.2], [0.53, 1.96, 27.19]], "relaxed_positions_A": [[4.09, 4.95, 6.78], [5.28, 2.22, 6.78], [4.23, 1.0, 7.77], [5.14, 3.73, 7.77], [0.07, 0.15, 8.76], [3.95, 2.88, 8.76], [1.33, 3.52, 9.02], [2.68, 0.79, 9.02], [1.42, 5.18, 10.05], [2.59, 2.45, 10.05], [2.69, 4.19, 11.02], [1.33, 1.46, 11.02], [3.99, 2.12, 11.4], [0.02, 4.85, 11.4], [4.01, 3.83, 12.36], [5.35, 1.1, 12.36], [5.35, 2.83, 13.33], [4.01, 0.1, 13.33], [1.34, 0.79, 13.72], [2.68, 3.52, 13.72], [1.34, 2.52, 14.69], [2.68, 5.25, 14.69], [2.68, 1.52, 15.67], [1.34, 4.25, 15.67], [4.01, 4.94, 16.05], [5.35, 2.21, 16.05], [4.01, 1.21, 17.03], [5.35, 3.94, 17.03], [5.35, 0.21, 18.0], [4.01, 2.94, 18.0], [1.34, 3.62, 18.39], [2.68, 0.9, 18.39], [1.34, 5.35, 19.36], [2.68, 2.62, 19.36], [2.7, 4.34, 20.32], [1.31, 1.61, 20.32], [4.0, 2.27, 20.72], [0.01, 5.0, 20.72], [4.07, 4.02, 21.69], [5.3, 1.29, 21.69], [5.31, 2.94, 22.73], [4.05, 0.21, 22.73], [1.33, 0.9, 22.95], [2.69, 3.63, 22.95], [1.5, 2.78, 23.98], [2.51, 0.05, 23.97], [2.68, 1.61, 24.89], [1.34, 4.34, 24.89], [3.34, 4.71, 46.62], [3.34, 1.98, 46.87], [3.34, 1.94, 44.06], [3.35, 4.67, 43.89], [3.32, 4.66, 41.14], [3.32, 1.93, 41.14], [3.32, 1.93, 38.34], [3.32, 4.66, 38.34], [3.32, 4.66, 35.53], [3.32, 1.93, 35.53], [3.32, 1.93, 32.73], [3.32, 4.66, 32.73], [3.36, 4.67, 29.89], [3.3, 1.94, 29.95], [3.2, 2.03, 27.22], [3.49, 4.72, 27.06], [0.66, 1.98, 46.62], [0.66, 4.71, 46.87], [0.67, 4.67, 44.06], [0.67, 1.94, 43.89], [0.65, 1.93, 41.14], [0.65, 4.66, 41.14], [0.65, 4.66, 38.34], [0.65, 1.93, 38.34], [0.65, 1.93, 35.53], [0.65, 4.66, 35.53], [0.65, 4.66, 32.73], [0.65, 1.93, 32.73], [0.62, 1.94, 29.87], [0.68, 4.67, 29.95], [0.79, 4.76, 27.22], [0.5, 1.99, 27.02]], "largest_force_eV_per_A": 0.057}, "run_times": ["structure search with the learned potential PET-MAD and D3 (80 atoms): 148 s on 16 vCPUs (AMD EPYC).", "r²SCAN+rVV10 potentials and edges of a bulk crystal in our DFT code, 2 runs (2 to 6 atoms): 7 s each on 16 vCPUs (Intel Xeon).", "HSE06 band edges of a bulk crystal in our DFT code, 2 runs (2 to 6 atoms): 8 to 9 s each on 16 vCPUs (AMD EPYC, Intel Xeon).", "r²SCAN+rVV10 relaxation of a slab in our DFT code, 3 runs (32 to 80 atoms): 42 to 203 s each on 16 vCPUs (AMD EPYC).", "r²SCAN+rVV10 single point of a slab in our DFT code, 3 runs (32 to 80 atoms): 14 to 170 s each on 16 vCPUs (AMD EPYC, Intel Xeon)."]}